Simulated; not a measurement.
{"title": "Ordered monolayers of R–SH (R = butyl) on bare TiC(100)", "method": "Plane-wave PAW DFT in VASP 6.6.1, at 0 K with no vibrations. rev-vdW-DF2 relaxed the structures, and r²SCAN+rVV10, optB88-vdW and BEEF-vdW are single points on those. The three vdW-DFs use VASP's recommended PAW datasets at 500 eV, and r²SCAN+rVV10 harder ones at 600 eV. The single points have real-space projectors, a dipole correction and on a metal a finer mesh of k-points than the relaxations. Smearing is Gaussian, of 0.15 eV on a metal and otherwise 0.03, and energies are extrapolated to none. At each density, rigid molecules with extended chains were packed from random starts, the learned potential PET-MAD-S with D3 relaxed and varied the best of those, and DFT relaxed the lowest few. The free molecule is the lowest of up to four conformers, with its chain extended.", "known_errors": "This kind of calculation missed our marks against measured monolayers, each of which was compared at its measured density, or else at the one with the lowest energy per molecule. For 33 layers the change of work function was off by 0.5 to 0.6 eV (69 to 87%, by the functional), mostly too negative, which is about as poor as guessing one value. Only 8 of those were measured from a clean face, and there rev-vdW-DF2 was off by 0.4 eV (56%). The tilts of 22 were off by 23° (109%), mostly too large. The thicknesses of 13 were off by 18%, and the densities of 18 by 19%, both mostly too small. The energies are unchecked. A second, harder search of 55 random layers found a packing over 0.1 eV lower for 3 of them, by up to 0.3 eV (16%). It moved their changes of work function, which depend strongly on the packing, by about 0.14 eV (12%) on average, and by up to 1.6 eV. Finer k-points moved 16 layers' energies by at most 0.02 eV (0.3% on average). The layer is a perfect crystal with at most three molecules in its cell, on a flat face. So small a cell can space the heads unevenly, which overstates a layer's crowding. A real layer has disordered chains, domains and pinholes, and may rebuild the face, as thiolates do on Cu, Ag and Au by binding adatoms. The search started from the stated form of the head, with acidic protons free to move, so another form may be lower. No barrier to forming the layer, or to its falling apart, was calculated. The energies leave out the entropy that a gas loses on binding, and any solvent, so they don't by themselves say which density forms. ", "face": {"name": "bare TiC(100)", "made": "The slab was cut from the bulk crystal, with 4 atomic layers. The lowest 2 are held at the bulk's places. It keeps the lattice constants of r²SCAN+rVV10, and was relaxed again in each layer's own cell.", "known_error": "This slab is thin: with four more planes, two layers' changes of work function moved by 0.10 and 0.06 eV (5 and 19%), and the energy moved by at most 0.05 eV (4%)."}, "molecule": {"formula": "C₄H₁₀S", "smiles": "SCCCC", "R": "butyl"}, "equation": "R–SH → RS* + ½ H₂", "notation": "* marks what is on the face, and a negative energy is downhill from the clean face and the gas. A tilt is from the face's normal, and the thickness runs from the clean face's highest atom to each molecule's highest, both other than H, and is averaged over the cell's molecules. The change of work function is that of the vacuum level over the face, against that under the slab.", "layers": [{"molecules_per_nm²": 5.36, "area_per_molecule_Å²": 18.7, "molecules_in_the_cell": 1, "k_points": "10×10", "energy_of_the_equation_per_molecule_eV": {"rev-vdW-DF2": -0.96, "r²SCAN+rVV10": -0.93, "optB88-vdW": -1.03, "BEEF-vdW": -0.51}, "energy_per_area_in_rev-vdW-DF2_eV_per_nm²": -5.1, "change_of_work_function_eV": {"rev-vdW-DF2": -2.12, "r²SCAN+rVV10": -2.22, "optB88-vdW": -2.1, "BEEF-vdW": -2.0}, "work_function_of_the_clean_slab_eV": {"rev-vdW-DF2": 4.69, "r²SCAN+rVV10": 4.54, "optB88-vdW": 4.69, "BEEF-vdW": 4.64}, "tilt_of_each_tail_degrees": [24], "thickness_Å": 6.5, "gauche_bonds_within_the_cell's_tails": 0, "each_molecule's_bonds_to_the_face_Å": ["S–C 1.83, S–Ti 2.54, S–Ti 2.55"], "packings_relaxed_with_the_potential": 49, "DFT's_other_packings_above_it_eV_per_molecule": [0.0]}, {"molecules_per_nm²": 4.29, "area_per_molecule_Å²": 23.3, "molecules_in_the_cell": 2, "k_points": "6×6", "energy_of_the_equation_per_molecule_eV": {"rev-vdW-DF2": -0.96, "r²SCAN+rVV10": -0.94, "optB88-vdW": -1.01, "BEEF-vdW": -0.58}, "energy_per_area_in_rev-vdW-DF2_eV_per_nm²": -4.1, "change_of_work_function_eV": {"rev-vdW-DF2": -2.02, "r²SCAN+rVV10": -2.1, "optB88-vdW": -1.99, "BEEF-vdW": -1.88}, "work_function_of_the_clean_slab_eV": {"rev-vdW-DF2": 4.7, "r²SCAN+rVV10": 4.55, "optB88-vdW": 4.7, "BEEF-vdW": 4.65}, "tilt_of_each_tail_degrees": [29, 26], "thickness_Å": 6.3, "gauche_bonds_within_the_cell's_tails": 0, "each_molecule's_bonds_to_the_face_Å": ["S–C 1.79, S–Ti 2.49, S–Ti 2.71, S–Ti 3.23", "S–C 1.79, S–Ti 2.48, S–Ti 2.75, S–Ti 3.19"], "packings_relaxed_with_the_potential": 75, "DFT's_other_packings_above_it_eV_per_molecule": [0.03, 0.06]}, {"molecules_per_nm²": 3.57, "area_per_molecule_Å²": 28.0, "molecules_in_the_cell": 1, "k_points": "6×10", "energy_of_the_equation_per_molecule_eV": {"rev-vdW-DF2": -1.19, "r²SCAN+rVV10": -1.19, "optB88-vdW": -1.25, "BEEF-vdW": -0.68}, "energy_per_area_in_rev-vdW-DF2_eV_per_nm²": -4.2, "change_of_work_function_eV": {"rev-vdW-DF2": -1.76, "r²SCAN+rVV10": -1.85, "optB88-vdW": -1.72, "BEEF-vdW": -1.65}, "work_function_of_the_clean_slab_eV": {"rev-vdW-DF2": 4.68, "r²SCAN+rVV10": 4.56, "optB88-vdW": 4.7, "BEEF-vdW": 4.66}, "tilt_of_each_tail_degrees": [65], "thickness_Å": 4.4, "gauche_bonds_within_the_cell's_tails": 0, "each_molecule's_bonds_to_the_face_Å": ["S–C 1.81, S–Ti 2.51, S–Ti 2.55"], "packings_relaxed_with_the_potential": 53, "DFT's_other_packings_above_it_eV_per_molecule": [0.0, 0.23]}], "between_the_densities": {"molecules_per_nm²_with_the_lowest_energy_per_molecule": {"rev-vdW-DF2": 3.57, "r²SCAN+rVV10": 3.57, "optB88-vdW": 3.57, "BEEF-vdW": 3.57}, "one_density_is_within_0.05_eV_of_the_lowest_in_every_method": true, "energy_of_each_added_molecule_eV": {"from 3.57 to 4.29 per nm²": {"rev-vdW-DF2": 0.2, "r²SCAN+rVV10": 0.3, "optB88-vdW": 0.1, "BEEF-vdW": 0.0}, "from 4.29 to 5.36 per nm²": {"rev-vdW-DF2": -1.0, "r²SCAN+rVV10": -0.9, "optB88-vdW": -1.1, "BEEF-vdW": -0.3}}, "note": "An added molecule's energy is a small difference between two layers, which magnifies their errors several times."}, "structure_of_one_layer": {"molecules_per_nm²": 5.36, "cell_Å": [[-0.847, 4.237, 0.0], [-4.237, -0.847, 0.0], [0.0, 0.0, 30.0]], "atoms_Å": ["Ti -2.12 -0.42 1.00 held", "C 0.00 0.00 1.00 held", "Ti 0.00 0.00 3.16 held", "C -2.12 -0.42 3.16 held", "Ti -2.11 -0.43 5.27", "C -0.01 0.01 5.33", "Ti -0.02 0.03 7.38", "C -4.66 1.28 7.48", "Ti -0.42 2.12 1.00 held", "C -2.54 1.69 1.00 held", "Ti -2.54 1.69 3.16 held", "C -0.42 2.12 3.16 held", "Ti -0.43 2.12 5.29", "C -2.55 1.70 5.32", "Ti -2.58 1.70 7.38", "C -2.14 -0.41 7.60", "S -1.50 -0.85 9.26", "C -2.69 -0.12 10.48", "C -1.94 0.46 11.67", "C -2.89 0.93 12.78", "C -2.17 1.48 14.01", "H -3.36 -0.94 10.78", "H -3.29 0.65 9.96", "H -1.24 -0.30 12.08", "H -1.31 1.30 11.33", "H -3.57 1.69 12.36", "H -3.53 0.08 13.08", "H -1.53 0.72 14.48", "H -2.90 1.82 14.77", "H -1.54 2.35 13.75"]}, "run_times": ["rev-vdW-DF2 relaxation of a molecule in VASP, with the learned potential PET-MAD-S choosing the steps, 2 runs (15 atoms): 190 to 277 s each on 32 vCPUs (AMD EPYC).", "single points of a molecule in VASP, in rev-vdW-DF2, optB88-vdW, BEEF-vdW (15 atoms): 207 s on 32 vCPUs (Intel Xeon).", "single points of a molecule in VASP, in r²SCAN+rVV10 (15 atoms): 176 s on 32 vCPUs (Intel Xeon).", "rev-vdW-DF2 relaxation of a molecule in VASP, with the learned potential PET-MAD-S choosing the steps (2 atoms): 160 s on 8 vCPUs (AMD EPYC).", "single points of a molecule in VASP, in rev-vdW-DF2, optB88-vdW, BEEF-vdW (2 atoms): 206 s on 8 vCPUs (AMD EPYC).", "single points of a molecule in VASP, in r²SCAN+rVV10 (2 atoms): 183 s on 8 vCPUs (AMD EPYC).", "search over packings with the learned potential PET-MAD-S and D3, 2 runs (30 to 38 atoms): 118 to 136 s each on 16 vCPUs (AMD EPYC).", "rev-vdW-DF2 relaxation in VASP, with the learned potential PET-MAD-S choosing the steps, 12 runs (16 to 40 atoms): 232 to 2,187 s each on 16 vCPUs (AMD EPYC, Intel Xeon).", "single points in VASP, in rev-vdW-DF2, optB88-vdW, BEEF-vdW, 6 runs (16 to 40 atoms): 545 to 3,086 s each on 16 vCPUs (AMD EPYC, Intel Xeon).", "single points in VASP, in r²SCAN+rVV10, 6 runs (16 to 68 atoms): 1,358 to 3,271 s each on 32 vCPUs (AMD EPYC, Intel Xeon).", "single points in VASP, in rev-vdW-DF2, with spin, 2 runs (30 to 38 atoms): 280 to 640 s each on 16 vCPUs (Intel Xeon).", "search over packings with the learned potential PET-MAD-S and D3 (68 atoms): 398 s on 32 vCPUs (AMD EPYC).", "rev-vdW-DF2 relaxation in VASP, with the learned potential PET-MAD-S choosing the steps, 3 runs (68 atoms): 503 to 1,733 s each on 32 vCPUs (AMD EPYC, Intel Xeon).", "single points in VASP, in rev-vdW-DF2, optB88-vdW, BEEF-vdW, 2 runs (68 atoms): 1,844 to 2,098 s each on 32 vCPUs (AMD EPYC, Intel Xeon).", "single points in VASP, in rev-vdW-DF2, with spin (68 atoms): 1,080 s on 32 vCPUs (AMD EPYC)."]}